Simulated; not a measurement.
{"formula": "YNi4Cu", "space_group": "Cmmm", "property": "magnetic ground state among collinear orders", "method": {"name": "r²SCAN", "program": "dft", "known_error": "On metals of V to Ni other than oxides and halides in our tests, it told rightly whether a magnet has a net moment or is an antiferromagnet in 82 of 96, made strong magnets' net moments 14% too large on average, and gave moments to 13 of 22 that have no magnetic order. Its competing phases and elements may have used any of our builds. Put on one zero, their energies agreed within 0.13 meV per atom in nine of ten, but about one magnetic run in fifty ended in another state."}, "notes": ["The moments are spins alone, and a site's is that within a sphere whose radius is about 0.4 of its atom's shortest bond.", "A label such as Ni1 counts that element's sites, in the structure's order.", "Moments that are too large can reverse the polarisation's sign, as they do in iron.", "In our tests r²SCAN made most magnetic metals' net moments too large, a few by over half. A weak moment can be several times too large, and even a large one may not be real."], "caution": "Some of these results are doubtful; see the notes after them.", "values": {"magnetic_order": "ferromagnetic", "kind_of_order_is_decided_in_this_method": false, "net_moment_μB_per_formula_unit": 0.86, "magnetisation_T": 0.12, "site_moments_μB": {"Y": -0.04, "Ni1": 0.29, "Ni2": 0.23}, "spin_polarisation_at_fermi_level_percent": -41, "list_of_orders": [{"order": "parallel spins", "energy_meV_per_magnetic_atom": 0}, {"order": "spins opposed in all of the Ni2–Ni2 pairs at 2.96 Å", "energy_meV_per_magnetic_atom": 2.1}, {"order": "no moments", "energy_meV_per_magnetic_atom": 2.9}]}, "structure": {"cell": {"a": 4.819, "b": 8.496, "c": 3.941}, "sites": [["Y", "2a", 0, 0, 0], ["Ni", "4f", 0.25, 0.25, 0.5], ["Ni", "4i", 0, 0.3259, 0], ["Cu", "2c", 0.5, 0, 0.5]], "relaxed_in": "r²SCAN", "starting_structure": "a guess, made by putting other elements into another crystal's structure, and relaxing or resizing it with learned potentials"}, "ground_state": {"method": "r²SCAN", "program": "dft", "energy_above_hull_meV_per_atom": 13}, "notes_on_the_results": {"notes": ["By their coarse meshes of k-points, the list's energies can be several meV off.", "The polarisation is averaged over about 0.1 eV, and is negative since it favours the minority spin.", "Another structure of this formula, one built by analogy with a form of TbNi₄Cu, in space group P-6m2, lies 11 meV per atom below the crystal.", "The magnetic order is undecided, since the lowest states are too close to rank with confidence. One of them has opposed spins and no net moment, and the values are for another. DFT often gives a metal weak moments that the real one lacks, so this one's may not be real.", "This is the lowest state found from 17 collinear starts. The list's distances and energies, per Ni, are from rougher runs with fewer k-points, on the structure relaxed from parallel spins. With the two compared states relaxed and with the full k-points, the best other state lies 1.1 meV per Ni higher."]}}